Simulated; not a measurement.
{"material": "I4₁/amd Mo₂N(001) on F-43m CdS(100)", "family": "metals on semiconductors and insulators", "design": {"substrate": "CdS F-43m", "film": "Mo2N", "fit": 1}, "method": "One abrupt interface between two stoichiometric slabs in vacuum, at 0 K, with the film strained to the substrate. Indices are on the axes of each space group's standard setting. Each crystal was relaxed beforehand in r²SCAN+rVV10 in VASP. The learned potential PET-MAD ranked its faces and endings, and with D3 chose the arrangement, and but for magnetic metals and some other magnets set the film's thinning and inner displacements and each slab's far face, which DFT holds as they are. r²SCAN+rVV10 in our DFT code (PAW, 480 eV, dipole correction) relaxed up to 6 Å on each side of the interface, and the same atoms of each slab alone, for up to three pairs of endings. The values are those of the pair with the highest work of separation less the cost of its two cuts, which is the potential's less what the bare slabs gain in DFT. Band edges are those of the unstrained bulk crystals in HSE06, plus any spin–orbit shift from r²SCAN in VASP, lined up by the atoms' potentials in each slab's middle, and followed to the interface along any field there.", "check_against_measurements": {"summary": "The barriers were compared with published measurements on 249 pairs, whatever face was measured and with a pair's two barriers related by its measured gap, and were 0.45 eV off for electrons and 0.53 for holes (root mean square), with the largest misses on wide gaps. Their differences between two substrates under one metal beat predicting none, though for electrons only narrowly without the gaps of over 5 eV, but those between two metals on one substrate didn't: they were 0.44 eV off against 0.38, though 70% of those measured at 0.2 eV or more had the right sign. The works were compared with those of 62 pairs, mostly from liquid drops on ceramics or glass and then raised by 28% (the median by which the solid metals' calculated surface energies exceed their liquids' measured surface tensions), and were 0.76 J/m² too high on average, most of all on nitrides, SiC and diamond, and their differences were worse than predicting none (1.04 against 0.54 J/m²). The dipole is unchecked. Where two metals' barriers were calculated to differ by 0.65 eV or more, the measured difference was typically a third of that, so a ranking of metals is the calculation's, and may not hold in real contacts. The 25 electron barriers that were calculated at 0.6 eV or less, with 1.5 eV or more for holes, were 0.5 eV too low on average. About a fifth of the library was added after this comparison: most of its magnets, ordered alloys and semimetals, every crystal of over 24 atoms, and those with Pr, Nd or a noble gas. Eleven electron barriers with those metals, seven of them Cr's, were then 0.77 eV off, or 0.43 without Cr on BN, which was 2.2 eV too low. Three more were stopped unfinished.", "properties": {"electron barrier": {"bar": "missed, with an error in a change of substrate of 0.63 eV, against a bar of 0.40 and 1.31 for predicting no change", "least_change_taken_as_resolved": "0.65 eV"}, "hole barrier": {"bar": "missed, with an error in a change of substrate of 0.80 eV, against a bar of 0.40 and 1.71 for predicting no change", "least_change_taken_as_resolved": "0.8 eV"}}, "failed": {"a barrier's change between two metals on one substrate": "an error of 0.44 eV, against a bar of 0.40 and 0.38 for predicting no change", "work of separation": "an error in a change of 1.04 J/m², against a bar of 0.45 and 0.54 for predicting no change"}}, "known_limit": "Against measurements of liquid metals on crystals with a gap, this method's works of separation did worse than predicting no change. They are those of ideal, clean faces, and can be many times the measured ones, above all on diamond, SiC and nitrides. Our DFT code often warns that a k-mesh, which is shifted off Γ, lacks the crystal's symmetry. For 107 bulk crystals with that warning, the HSE06 gaps were within 0.1 eV of VASP's. Its effect on the slabs is untested.", "warnings": ["CdS's bare levels, and so the dipole, are those of its partly filled plane, and may be far from a real surface's.", "Nothing tests whether the two crystals would react, or whether this interface could be grown. Other faces, endings or oxygen contents can give very different values."], "substrate": {"formula": "CdS", "space_group": "F-43m", "lattice_lengths_A": [5.862, 5.862, 5.862], "face": "(100)", "cells_in_the_ending": 2, "outer_planes_before_relaxing": "S, Cd₂ at 1.5 Å, S₂ at 2.9 Å", "hse06_gap_eV": 2.11, "r2scan_rvv10_gap_without_spin_orbit_coupling_eV": 1.5, "spin_orbit_coupling_included": true, "bare_ionisation_energy_eV": 7.82, "bare_electron_affinity_eV": 5.71}, "film": {"formula": "Mo2N", "space_group": "I4_1/amd", "lattice_lengths_A": [4.255, 4.255, 7.913], "face": "(001)", "cells_in_the_ending": 1, "outer_planes_before_relaxing": "Mo₂N, Mo₂N at 2.1 Å", "note": "The lattice lengths are the unstrained crystal's, and the bare levels the strained film's.", "bare_work_function_eV": 3.78}, "fit": "2 cells of Mo₂N(001) on 2 of CdS(100), with [1-10] along [001], in 34.4 Å² and 68 atoms; the film is strained by −2.6% and −2.6% in the plane and +5.7% along its normal", "values": {"electron_barrier_eV": 0.45, "hole_barrier_eV": 1.66, "work_of_separation_J_per_m2": 2.03, "shortest_distance_across_A": 2.55, "interface_dipole_eV": -2.37}, "standard_errors": {}, "definitions": {"electron_barrier_eV": "The substrate's conduction edge less the Fermi level.", "hole_barrier_eV": "The Fermi level less the substrate's valence edge.", "work_of_separation_J_per_m2": "The energy to part the interface into two relaxed slabs, with the film still strained.", "shortest_distance_across_A": "The shortest distance between an atom of the substrate and one of the film.", "interface_dipole_eV": "How far joining raises the film's levels against the substrate's, from where a common vacuum level puts them."}, "search": ["the learned potential PET-MAD, with D3's dispersion, relaxed 32 placings of 2 pairs of endings, and has a work of separation of 2.20 J/m² for this one", "CdS(100) is made neutral by a partly filled outer plane, and ends, before relaxing and in 2 cells of its face, in S, Cd₂ at 1.5 Å, S₂ at 2.9 Å", "Mo₂N ends, before relaxing and in one cell of its face, in Mo₂N, Mo₂N at 2.1 Å"], "other_endings": ["in the same DFT with CdS ending in Cd, S₂ at 1.5 Å, Cd₂ at 2.9 Å, which ranks 0.22 J/m² behind: electron barrier 0.09 eV, hole barrier 2.03 eV, dipole −0.40 eV and work of separation 1.51 J/m² (its joined cell's furthest atom, of Cd, moved 0.96 Å; less sure, for charge in r²SCAN's own bands and a rearranged bare slab)"], "bonding": "shortest distance across 2.55 Å (Mo–S, the film's atom first); contacts within 1.17 times their covalent radii and 0.7 Å of both atoms' shortest: Mo–S 11.6 per nm² at 2.55–2.66 Å, Mo–Cd 5.8 per nm² at 2.86–2.87 Å", "structure": {"cell_A": [[4.145, 4.145, 0.0], [-4.145, 4.145, 0.0], [0.0, 0.0, 50.4]], "symbols": "S Cd Cd S S Cd Cd S S Cd Cd S S Cd Cd S S Cd Cd S S Cd Cd S S Cd Cd S S Cd Cd S Mo N Mo Mo N Mo Mo N Mo Mo N Mo Mo N Mo Mo N Mo Mo N Mo Mo N Mo Mo N Mo Mo N Mo Mo N Mo Mo N Mo", "substrate_atoms": 32, "positions_from_the_learned_potential_A": [[1.97, 4.14, 7.51], [2.1, 2.54, 9.27], [2.1, 5.75, 9.26], [0.01, 2.07, 10.67], [0.02, 6.22, 10.67], [-4.13, 4.14, 12.14], [-0.02, 4.15, 12.14], [2.07, 4.15, 13.6], [-2.07, 4.15, 13.6], [-2.07, 6.22, 15.06], [-2.07, 2.07, 15.06], [-0.0, 2.07, 16.53], [-0.0, 6.22, 16.53], [-4.15, 4.15, 17.99], [0.0, 4.15, 17.99], [2.07, 4.15, 19.46], [-2.07, 4.15, 19.46], [2.07, 2.07, 20.92], [-2.07, 2.07, 20.92], [-0.0, 2.07, 22.39], [-0.0, 6.22, 22.39], [-4.15, 4.15, 23.86], [0.0, 4.15, 23.86], [2.07, 4.15, 25.32], [-2.07, 4.15, 25.32], [-2.08, 6.18, 26.77], [-2.08, 2.1, 26.77], [-0.01, 2.08, 28.25], [-0.01, 6.22, 28.24], [3.62, 4.15, 29.63], [0.48, 4.15, 29.67], [-2.12, 4.14, 30.83], [-0.1, 6.21, 42.55], [1.97, 6.22, 42.89], [1.98, 4.15, 42.54], [-0.1, 4.14, 40.8], [-0.1, 6.21, 40.52], [1.97, 2.07, 40.66], [1.98, 4.14, 38.47], [-0.1, 4.14, 38.66], [-0.1, 6.21, 38.4], [1.99, 6.21, 36.62], [1.97, 4.14, 36.36], [4.04, 4.14, 36.56], [-0.1, 6.2, 34.33], [1.97, 6.2, 34.5], [2.0, 4.14, 34.22], [-0.14, 4.14, 32.47], [-0.09, 6.21, 32.21], [-2.16, 6.07, 32.43], [-0.1, 2.06, 42.55], [1.97, 2.07, 42.89], [-2.16, 4.15, 42.54], [4.04, 4.14, 40.8], [-0.1, 2.07, 40.52], [1.97, 6.22, 40.66], [-2.17, 4.14, 38.47], [4.05, 4.14, 38.66], [-0.1, 2.07, 38.4], [1.99, 2.07, 36.62], [-2.17, 4.14, 36.38], [-0.09, 4.14, 36.56], [-0.1, 2.07, 34.33], [1.97, 2.07, 34.5], [-2.18, 4.14, 34.28], [4.09, 4.14, 32.47], [-0.09, 2.06, 32.21], [-2.16, 2.2, 32.43]], "relaxed_positions_A": [[1.97, 4.14, 7.51], [2.1, 2.54, 9.27], [2.1, 5.75, 9.26], [0.01, 2.07, 10.67], [0.02, 6.22, 10.67], [-4.13, 4.14, 12.14], [-0.02, 4.15, 12.14], [2.07, 4.15, 13.6], [-2.07, 4.15, 13.6], [-2.07, 6.22, 15.06], [-2.07, 2.07, 15.06], [0.0, 2.07, 16.53], [0.0, 6.22, 16.53], [-4.15, 4.15, 17.99], [0.0, 4.15, 17.99], [2.07, 4.15, 19.46], [-2.07, 4.15, 19.46], [2.07, 2.07, 20.92], [-2.07, 2.07, 20.92], [0.0, 2.07, 22.39], [0.0, 6.22, 22.39], [-4.15, 4.15, 23.86], [0.0, 4.15, 23.86], [2.07, 4.15, 25.32], [-2.07, 4.15, 25.32], [-2.08, 6.18, 26.78], [-2.08, 2.1, 26.78], [-0.01, 2.08, 28.24], [-0.01, 6.21, 28.24], [3.61, 4.15, 29.65], [0.5, 4.15, 29.7], [-2.13, 4.14, 30.83], [-0.09, 6.21, 42.59], [1.98, 6.22, 42.94], [1.99, 4.15, 42.58], [-0.09, 4.14, 40.84], [-0.09, 6.21, 40.57], [1.99, 2.07, 40.71], [1.99, 4.14, 38.52], [-0.08, 4.14, 38.71], [-0.09, 6.21, 38.44], [1.99, 6.21, 36.71], [1.99, 4.14, 36.38], [4.06, 4.14, 36.55], [-0.08, 6.22, 34.38], [1.99, 6.2, 34.56], [2.0, 4.14, 34.23], [-0.1, 4.14, 32.49], [-0.08, 6.21, 32.25], [-2.15, 6.09, 32.47], [-0.09, 2.06, 42.59], [1.98, 2.08, 42.94], [-2.15, 4.15, 42.58], [4.05, 4.14, 40.84], [-0.09, 2.07, 40.57], [1.99, 6.22, 40.71], [-2.16, 4.14, 38.52], [4.06, 4.14, 38.71], [-0.09, 2.07, 38.44], [1.99, 2.07, 36.71], [-2.16, 4.14, 36.4], [-0.08, 4.14, 36.55], [-0.08, 2.07, 34.38], [1.99, 2.09, 34.56], [-2.16, 4.14, 34.3], [4.08, 4.14, 32.48], [-0.08, 2.07, 32.25], [-2.15, 2.19, 32.47]], "largest_force_eV_per_A": 0.051}, "run_times": ["structure search with the learned potential PET-MAD and D3 (68 atoms): 121 s on 16 vCPUs (AMD EPYC).", "r²SCAN+rVV10 potentials and edges of a bulk crystal in our DFT code (2 atoms): 13 s on 16 vCPUs (Intel Xeon).", "HSE06 band edges of a bulk crystal in our DFT code (2 atoms): 7 s on 16 vCPUs (Intel Xeon).", "r²SCAN+rVV10 relaxation of a slab in our DFT code, 5 runs (32 to 68 atoms): 24 to 220 s each on 16 vCPUs (AMD EPYC, Intel Xeon).", "r²SCAN+rVV10 single point of a slab in our DFT code, 5 runs (32 to 68 atoms): 28 to 410 s each on 16 vCPUs (AMD EPYC, Intel Xeon)."]}